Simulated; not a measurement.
{"material": "Pnma Pd₃B(010) on Pnma TaVO₅(100)", "family": "metals on semiconductors and insulators", "design": {"substrate": "TaVO5", "film": "Pd3B", "fit": 1}, "method": "One abrupt interface between two stoichiometric slabs in vacuum, at 0 K, with the film strained to the substrate. Indices are on the axes of each space group's standard setting. Each crystal was relaxed beforehand in r²SCAN+rVV10 in VASP. The learned potential PET-MAD ranked its faces and endings, and with D3 chose the arrangement, and but for magnetic metals and some other magnets set the film's thinning and inner displacements and each slab's far face, which DFT holds as they are. r²SCAN+rVV10 in our DFT code (PAW, 480 eV, dipole correction) relaxed up to 6 Å on each side of the interface, and the same atoms of each slab alone, for up to three pairs of endings. The values are those of the pair with the highest work of separation less the cost of its two cuts, which is the potential's less what the bare slabs gain in DFT. Band edges are those of the unstrained bulk crystals in HSE06, plus any spin–orbit shift from r²SCAN in VASP, lined up by the atoms' potentials in each slab's middle, and followed to the interface along any field there.", "check_against_measurements": {"summary": "The barriers were compared with published measurements on 249 pairs, whatever face was measured and with a pair's two barriers related by its measured gap, and were 0.45 eV off for electrons and 0.53 for holes (root mean square), with the largest misses on wide gaps. Their differences between two substrates under one metal beat predicting none, though for electrons only narrowly without the gaps of over 5 eV, but those between two metals on one substrate didn't: they were 0.44 eV off against 0.38, though 70% of those measured at 0.2 eV or more had the right sign. The works were compared with those of 62 pairs, mostly from liquid drops on ceramics or glass and then raised by 28% (the median by which the solid metals' calculated surface energies exceed their liquids' measured surface tensions), and were 0.76 J/m² too high on average, most of all on nitrides, SiC and diamond, and their differences were worse than predicting none (1.04 against 0.54 J/m²). The dipole is unchecked. Where two metals' barriers were calculated to differ by 0.65 eV or more, the measured difference was typically a third of that, so a ranking of metals is the calculation's, and may not hold in real contacts. The 25 electron barriers that were calculated at 0.6 eV or less, with 1.5 eV or more for holes, were 0.5 eV too low on average. About a fifth of the library was added after this comparison: most of its magnets, ordered alloys and semimetals, every crystal of over 24 atoms, and those with Pr, Nd or a noble gas. Eleven electron barriers with those metals, seven of them Cr's, were then 0.77 eV off, or 0.43 without Cr on BN, which was 2.2 eV too low. Three more were stopped unfinished.", "properties": {"electron barrier": {"bar": "missed, with an error in a change of substrate of 0.63 eV, against a bar of 0.40 and 1.31 for predicting no change", "least_change_taken_as_resolved": "0.65 eV"}, "hole barrier": {"bar": "missed, with an error in a change of substrate of 0.80 eV, against a bar of 0.40 and 1.71 for predicting no change", "least_change_taken_as_resolved": "0.8 eV"}}, "failed": {"a barrier's change between two metals on one substrate": "an error of 0.44 eV, against a bar of 0.40 and 0.38 for predicting no change", "work of separation": "an error in a change of 1.04 J/m², against a bar of 0.45 and 0.54 for predicting no change"}}, "known_limit": "Against measurements of liquid metals on crystals with a gap, this method's works of separation did worse than predicting no change. They are those of ideal, clean faces, and can be many times the measured ones, above all on diamond, SiC and nitrides.", "warnings": ["Only those faces of TaVO₅ that have small cells were tried, so it may have one of lower energy.", "Nothing tests how far the two crystals would react in time, or whether this interface could be grown. Other faces, endings or oxygen contents can give very different values."], "caution": "Some of these results are doubtful; see the notes after them.", "substrate": {"formula": "TaVO5", "space_group": "Pnma", "lattice_lengths_A": [11.886, 5.54, 6.951], "face": "(100)", "cells_in_the_ending": 1, "outer_planes_before_relaxing": "O, V at 1.7 Å, O₂ at 2.1 Å, TaO at 2.7 Å", "on_the_relaxed_bare_face": "each element's outermost atom lies at a depth of 0.0 Å for O, 1.5 Å for V and 2.8 Å for Ta", "hse06_gap_eV": 3.5, "r2scan_rvv10_gap_without_spin_orbit_coupling_eV": 2.52, "spin_orbit_coupling_included": true, "bare_ionisation_energy_eV": 9.42, "bare_electron_affinity_eV": 5.93}, "film": {"formula": "Pd3B", "space_group": "Pnma", "lattice_lengths_A": [5.474, 7.608, 4.852], "face": "(010)", "cells_in_the_ending": 1, "outer_planes_before_relaxing": "Pd₂, Pd₂B₂ at 1.4 Å, Pd₂ at 2.7 Å", "on_the_relaxed_bare_face": "each element's outermost atom lies at a depth of 0.0 Å for Pd and 1.3 Å for B", "note": "The lattice lengths are the unstrained crystal's, and the bare levels the strained film's.", "bare_work_function_eV": 4.33}, "fit": "3 cells of Pd₃B(010) on 2 of TaVO₅(100), with [100] along [010], in 77.0 Å² and 208 atoms; the film is strained by +1.2% and −4.5% in the plane and +2.9% along its normal", "values": {"electron_barrier_eV": 0.01, "hole_barrier_eV": 3.48, "work_of_separation_J_per_m2": 0.54, "shortest_distance_across_A": 2.18, "interface_dipole_eV": -1.61}, "standard_errors": {"electron_barrier_eV": 0.2, "hole_barrier_eV": 0.2, "interface_dipole_eV": 0.2}, "definitions": {"electron_barrier_eV": "The substrate's conduction edge less the Fermi level.", "hole_barrier_eV": "The Fermi level less the substrate's valence edge.", "work_of_separation_J_per_m2": "The energy to part the interface into two relaxed slabs, with the film still strained.", "shortest_distance_across_A": "The shortest distance between an atom of the substrate and one of the film.", "interface_dipole_eV": "How far joining raises the film's levels against the substrate's, from where a common vacuum level puts them.", "standard_errors": "Rough allowances for tied endings, a field in a slab, charge in r²SCAN's bands or a semimetal's gap on the k-mesh. They aren't statistical, and leave out the method's own error."}, "search": ["the learned potential PET-MAD, with D3's dispersion, relaxed 32 placings, and has a work of separation of 0.76 J/m² for this one", "TaVO₅ ends, before relaxing and in one cell of its face, in O, V at 1.7 Å, O₂ at 2.1 Å, TaO at 2.7 Å", "Pd₃B ends, before relaxing and in one cell of its face, in Pd₂, Pd₂B₂ at 1.4 Å, Pd₂ at 2.7 Å"], "other_endings": [], "bonding": "shortest distance across 2.18 Å (Pd–O, the film's atom first); contacts within 1.17 times their covalent radii and 0.7 Å of both atoms' shortest: Pd–O 3.9 per nm² at 2.18–2.20 Å", "structure": {"cell_A": [[5.54, 0.0, 0.0], [0.0, 13.902, 0.0], [0.0, 0.0, 53.76]], "symbols": "O V O O O Ta O O Ta O O O V O O V O O O Ta O O Ta O O O V O O V O O O Ta O O Ta O O O V O O V O O O Ta O O Ta O O O V O O V O O O Ta O O Ta O O O V O O V O O O Ta O O Ta O O O V O O V O O O Ta O O Ta O O O V O O V O O O Ta O O Ta O O O V O Pd Pd Pd Pd B B Pd Pd Pd Pd Pd Pd B B Pd Pd Pd Pd Pd Pd B B Pd Pd Pd Pd Pd Pd B B Pd Pd Pd Pd Pd Pd B B Pd Pd Pd Pd Pd Pd B B Pd Pd Pd Pd Pd Pd B B Pd Pd Pd Pd Pd Pd B B Pd Pd Pd Pd Pd Pd B B Pd Pd Pd Pd Pd Pd B B Pd Pd Pd Pd Pd Pd B B Pd Pd Pd Pd Pd Pd B B Pd Pd", "substrate_atoms": 112, "positions_from_the_learned_potential_A": [[4.16, 6.66, 6.84], [4.14, 0.3, 8.3], [0.03, 1.33, 8.52], [2.7, 1.31, 8.49], [4.15, 5.91, 9.47], [1.38, 2.15, 9.6], [0.05, 3.51, 10.03], [2.74, 3.49, 10.01], [4.15, 4.49, 10.76], [1.39, 1.11, 11.11], [5.53, 5.71, 11.76], [2.74, 5.68, 11.76], [1.38, 6.56, 12.07], [4.15, 3.55, 12.54], [1.38, 0.18, 13.67], [4.15, 3.28, 14.25], [0.01, 2.4, 14.64], [2.76, 2.4, 14.64], [4.15, 4.74, 15.14], [1.38, 1.1, 15.4], [0.0, 0.0, 16.09], [2.77, 0.0, 16.09], [4.15, 5.85, 16.78], [1.38, 2.21, 17.04], [5.53, 4.56, 17.54], [2.78, 4.56, 17.54], [1.38, 3.67, 17.93], [4.15, 6.77, 18.51], [1.38, 3.3, 19.61], [4.15, 0.19, 20.2], [0.01, 1.08, 20.58], [2.76, 1.08, 20.58], [4.15, 5.68, 21.08], [1.38, 2.38, 21.34], [0.0, 3.48, 22.03], [2.77, 3.48, 22.03], [4.15, 4.57, 22.73], [1.38, 1.27, 22.99], [5.53, 5.87, 23.48], [2.78, 5.87, 23.48], [1.38, 6.76, 23.87], [4.15, 3.65, 24.45], [1.37, 0.1, 25.63], [4.0, 3.15, 26.05], [5.2, 2.04, 26.38], [2.49, 2.47, 26.27], [4.17, 4.57, 27.17], [1.3, 1.12, 27.24], [0.02, 0.04, 28.19], [2.85, 0.3, 28.04], [4.11, 5.69, 28.62], [1.12, 2.74, 28.46], [5.36, 4.9, 29.95], [2.68, 4.8, 29.65], [1.24, 3.79, 29.8], [1.33, 2.78, 31.09], [4.16, 13.61, 6.84], [4.14, 7.25, 8.3], [0.03, 8.28, 8.52], [2.7, 8.26, 8.49], [4.15, 12.87, 9.47], [1.38, 9.1, 9.6], [0.05, 10.46, 10.03], [2.74, 10.44, 10.01], [4.15, 11.44, 10.76], [1.39, 8.06, 11.11], [5.53, 12.66, 11.76], [2.74, 12.63, 11.76], [1.38, 13.51, 12.07], [4.15, 10.5, 12.54], [1.38, 7.13, 13.67], [4.15, 10.23, 14.25], [0.01, 9.35, 14.64], [2.76, 9.35, 14.64], [4.15, 11.7, 15.14], [1.38, 8.05, 15.4], [0.0, 6.95, 16.09], [2.77, 6.95, 16.09], [4.15, 12.8, 16.78], [1.38, 9.16, 17.04], [5.53, 11.51, 17.54], [2.78, 11.51, 17.54], [1.38, 10.62, 17.93], [4.15, 13.72, 18.51], [1.38, 10.25, 19.61], [4.15, 7.15, 20.2], [0.01, 8.03, 20.58], [2.76, 8.03, 20.58], [4.15, 12.63, 21.08], [1.38, 9.33, 21.34], [0.0, 10.43, 22.03], [2.77, 10.43, 22.03], [4.15, 11.53, 22.73], [1.38, 8.22, 22.99], [5.53, 12.82, 23.48], [2.78, 12.82, 23.48], [1.38, 13.71, 23.87], [4.15, 10.6, 24.45], [1.4, 6.99, 25.63], [4.1, 10.08, 26.05], [5.4, 9.09, 26.38], [2.69, 9.25, 26.37], [4.15, 11.66, 26.93], [1.35, 7.96, 27.28], [5.54, 6.92, 28.16], [2.82, 7.05, 28.17], [4.07, 12.74, 28.4], [1.24, 9.52, 28.52], [5.23, 11.71, 29.6], [2.57, 11.92, 29.35], [1.23, 10.83, 29.62], [1.47, 10.11, 31.09], [3.47, 4.14, 46.92], [0.7, 3.39, 46.92], [4.31, 6.47, 45.61], [1.55, 5.69, 45.61], [2.34, 2.99, 45.6], [5.12, 4.55, 45.6], [0.76, 3.44, 44.18], [3.53, 4.09, 44.19], [2.7, 6.41, 43.08], [5.47, 5.76, 43.07], [4.69, 3.36, 41.69], [1.91, 4.18, 41.69], [1.12, 6.86, 41.69], [3.88, 5.28, 41.69], [5.47, 5.76, 40.3], [2.7, 6.43, 40.3], [3.53, 4.12, 39.16], [0.75, 3.44, 39.16], [4.3, 6.52, 37.78], [1.54, 5.7, 37.78], [2.33, 3.02, 37.78], [5.12, 4.6, 37.78], [0.75, 3.48, 36.38], [3.53, 4.15, 36.41], [2.69, 6.42, 35.22], [5.47, 5.8, 35.21], [4.62, 3.47, 33.88], [1.87, 4.21, 33.85], [1.1, 6.84, 33.75], [3.9, 5.4, 33.78], [5.49, 5.74, 32.37], [2.73, 6.45, 32.42], [3.47, 8.77, 46.92], [0.7, 8.03, 46.92], [4.31, 11.11, 45.61], [1.55, 10.33, 45.61], [2.34, 7.62, 45.6], [5.12, 9.19, 45.6], [0.76, 8.08, 44.18], [3.53, 8.73, 44.19], [2.7, 11.05, 43.08], [5.47, 10.39, 43.07], [4.69, 8.0, 41.69], [1.91, 8.81, 41.69], [1.12, 11.49, 41.69], [3.88, 9.92, 41.69], [5.47, 10.4, 40.3], [2.7, 11.07, 40.3], [3.53, 8.75, 39.16], [0.75, 8.08, 39.16], [4.3, 11.15, 37.78], [1.54, 10.33, 37.78], [2.33, 7.65, 37.78], [5.12, 9.23, 37.78], [0.74, 8.08, 36.39], [3.52, 8.73, 36.39], [2.68, 11.06, 35.3], [5.44, 10.42, 35.31], [4.65, 8.01, 33.83], [1.9, 8.76, 33.9], [1.08, 11.59, 33.97], [3.87, 9.95, 33.9], [5.49, 10.38, 32.63], [2.71, 11.12, 32.61], [3.47, 13.41, 46.92], [0.7, 12.66, 46.92], [4.31, 1.84, 45.61], [1.55, 1.06, 45.61], [2.34, 12.26, 45.6], [5.12, 13.82, 45.6], [0.76, 12.71, 44.18], [3.53, 13.36, 44.19], [2.7, 1.78, 43.08], [5.47, 1.12, 43.07], [4.69, 12.63, 41.69], [1.91, 13.45, 41.69], [1.12, 2.22, 41.69], [3.88, 0.65, 41.69], [5.47, 1.13, 40.3], [2.7, 1.8, 40.3], [3.53, 13.38, 39.16], [0.75, 12.71, 39.16], [4.3, 1.88, 37.78], [1.54, 1.06, 37.78], [2.33, 12.29, 37.78], [5.12, 13.87, 37.78], [0.75, 12.74, 36.39], [3.52, 13.39, 36.4], [2.71, 1.82, 35.29], [5.45, 1.16, 35.28], [4.64, 12.71, 33.86], [1.89, 13.48, 33.9], [1.11, 2.31, 34.0], [3.93, 0.76, 33.8], [5.54, 1.28, 32.52], [2.72, 1.84, 32.55]], "relaxed_positions_A": [[4.16, 6.66, 6.84], [4.14, 0.3, 8.3], [0.03, 1.33, 8.52], [2.7, 1.31, 8.49], [4.15, 5.91, 9.47], [1.38, 2.15, 9.6], [0.05, 3.51, 10.03], [2.74, 3.49, 10.01], [4.15, 4.49, 10.76], [1.39, 1.11, 11.11], [5.53, 5.71, 11.76], [2.74, 5.68, 11.76], [1.38, 6.56, 12.07], [4.15, 3.55, 12.54], [1.38, 0.18, 13.67], [4.15, 3.28, 14.25], [0.01, 2.4, 14.64], [2.76, 2.4, 14.64], [4.15, 4.74, 15.14], [1.38, 1.1, 15.4], [0.0, 0.0, 16.09], [2.77, 0.0, 16.09], [4.15, 5.85, 16.78], [1.38, 2.21, 17.04], [5.53, 4.56, 17.54], [2.78, 4.56, 17.54], [1.38, 3.67, 17.93], [4.15, 6.77, 18.51], [1.38, 3.3, 19.61], [4.15, 0.19, 20.2], [0.01, 1.08, 20.58], [2.76, 1.08, 20.58], [4.15, 5.68, 21.08], [1.38, 2.38, 21.34], [0.0, 3.48, 22.03], [2.77, 3.48, 22.03], [4.15, 4.57, 22.73], [1.38, 1.27, 22.99], [5.53, 5.87, 23.48], [2.78, 5.87, 23.48], [1.38, 6.76, 23.87], [4.15, 3.65, 24.45], [1.38, 0.09, 25.6], [4.01, 3.13, 26.06], [5.22, 2.03, 26.38], [2.5, 2.44, 26.25], [4.17, 4.54, 27.19], [1.31, 1.11, 27.26], [0.04, 0.01, 28.18], [2.85, 0.29, 28.03], [4.11, 5.68, 28.62], [1.15, 2.68, 28.47], [5.35, 4.86, 29.94], [2.68, 4.78, 29.66], [1.25, 3.78, 29.8], [1.35, 2.8, 31.11], [4.16, 13.61, 6.84], [4.14, 7.25, 8.3], [0.03, 8.28, 8.52], [2.7, 8.26, 8.49], [4.15, 12.87, 9.47], [1.38, 9.1, 9.6], [0.05, 10.46, 10.03], [2.74, 10.44, 10.01], [4.15, 11.44, 10.76], [1.39, 8.06, 11.11], [5.53, 12.66, 11.76], [2.74, 12.63, 11.76], [1.38, 13.51, 12.07], [4.15, 10.5, 12.54], [1.38, 7.13, 13.67], [4.15, 10.23, 14.25], [0.01, 9.35, 14.64], [2.76, 9.35, 14.64], [4.15, 11.7, 15.14], [1.38, 8.05, 15.4], [0.0, 6.95, 16.09], [2.77, 6.95, 16.09], [4.15, 12.8, 16.78], [1.38, 9.16, 17.04], [5.53, 11.51, 17.54], [2.78, 11.51, 17.54], [1.38, 10.62, 17.93], [4.15, 13.72, 18.51], [1.38, 10.25, 19.61], [4.15, 7.15, 20.2], [0.01, 8.03, 20.58], [2.76, 8.03, 20.58], [4.15, 12.63, 21.08], [1.38, 9.33, 21.34], [0.0, 10.43, 22.03], [2.77, 10.43, 22.03], [4.15, 11.53, 22.73], [1.38, 8.22, 22.99], [5.53, 12.82, 23.48], [2.78, 12.82, 23.48], [1.38, 13.71, 23.87], [4.15, 10.6, 24.45], [1.4, 7.01, 25.61], [4.1, 10.07, 26.06], [5.41, 9.08, 26.39], [2.68, 9.26, 26.4], [4.18, 11.65, 26.95], [1.35, 7.95, 27.31], [5.55, 6.88, 28.14], [2.81, 7.03, 28.15], [4.08, 12.72, 28.42], [1.21, 9.45, 28.57], [5.22, 11.7, 29.63], [2.54, 11.88, 29.3], [1.21, 10.81, 29.63], [1.48, 10.14, 31.11], [3.48, 4.15, 46.94], [0.71, 3.41, 46.94], [4.32, 6.49, 45.62], [1.55, 5.71, 45.62], [2.35, 3.0, 45.61], [5.12, 4.57, 45.61], [0.77, 3.46, 44.2], [3.54, 4.11, 44.2], [2.71, 6.43, 43.09], [5.47, 5.77, 43.09], [4.69, 3.38, 41.71], [1.92, 4.19, 41.71], [1.13, 6.87, 41.71], [3.88, 5.3, 41.71], [5.47, 5.78, 40.32], [2.71, 6.45, 40.32], [3.53, 4.13, 39.18], [0.75, 3.46, 39.18], [4.3, 6.53, 37.79], [1.54, 5.71, 37.79], [2.33, 3.03, 37.79], [5.12, 4.61, 37.79], [0.74, 3.47, 36.4], [3.51, 4.17, 36.42], [2.7, 6.46, 35.25], [5.48, 5.79, 35.22], [4.65, 3.44, 33.93], [1.89, 4.25, 33.9], [1.07, 6.87, 33.76], [3.88, 5.38, 33.81], [5.46, 5.73, 32.4], [2.7, 6.48, 32.47], [3.48, 8.79, 46.94], [0.71, 8.04, 46.94], [4.32, 11.12, 45.62], [1.55, 10.34, 45.62], [2.35, 7.64, 45.61], [5.12, 9.2, 45.61], [0.77, 8.09, 44.2], [3.54, 8.74, 44.2], [2.71, 11.06, 43.09], [5.47, 10.41, 43.09], [4.69, 8.01, 41.71], [1.92, 8.83, 41.71], [1.13, 11.51, 41.71], [3.88, 9.93, 41.71], [5.47, 10.41, 40.32], [2.71, 11.08, 40.32], [3.53, 8.76, 39.18], [0.75, 8.09, 39.18], [4.3, 11.16, 37.79], [1.54, 10.35, 37.79], [2.33, 7.67, 37.79], [5.12, 9.25, 37.79], [0.73, 8.08, 36.42], [3.51, 8.77, 36.41], [2.71, 11.11, 35.32], [5.47, 10.4, 35.32], [4.66, 8.0, 33.86], [1.9, 8.79, 33.95], [1.06, 11.62, 33.99], [3.86, 9.95, 33.95], [5.45, 10.38, 32.64], [2.68, 11.13, 32.64], [3.48, 13.42, 46.94], [0.71, 12.68, 46.94], [4.32, 1.85, 45.62], [1.55, 1.07, 45.62], [2.35, 12.27, 45.61], [5.12, 13.83, 45.61], [0.77, 12.72, 44.2], [3.54, 13.38, 44.2], [2.71, 1.79, 43.09], [5.47, 1.14, 43.09], [4.69, 12.65, 41.71], [1.92, 13.46, 41.71], [1.13, 2.24, 41.71], [3.88, 0.66, 41.71], [5.47, 1.14, 40.32], [2.71, 1.81, 40.32], [3.53, 13.4, 39.18], [0.75, 12.73, 39.18], [4.3, 1.9, 37.79], [1.54, 1.08, 37.79], [2.33, 12.3, 37.79], [5.12, 13.88, 37.79], [0.73, 12.73, 36.41], [3.5, 13.43, 36.43], [2.72, 1.85, 35.29], [5.47, 1.15, 35.29], [4.64, 12.7, 33.92], [1.9, 13.51, 33.93], [1.09, 2.34, 34.01], [3.9, 0.76, 33.82], [5.52, 1.24, 32.54], [2.7, 1.88, 32.56]], "largest_force_eV_per_A": 0.05}, "notes_on_the_results": {"warnings": ["The Fermi level has reached r²SCAN's own conduction band, whose carriers hold it back, so the barriers are less sure. The edges are read just behind the relaxed atoms."]}, "run_times": ["structure search with the learned potential PET-MAD and D3 (208 atoms): 417 s on 16 vCPUs (AMD EPYC).", "r²SCAN+rVV10 potentials and edges of a bulk crystal in our DFT code (28 atoms): 12 s on 16 vCPUs (Intel Xeon).", "HSE06 band edges of a bulk crystal in our DFT code (28 atoms): 8 s on 60 vCPUs (AMD EPYC).", "r²SCAN+rVV10 relaxation of a slab in our DFT code, 3 runs (96 to 208 atoms): 129 to 1,030 s each on 16 vCPUs (AMD EPYC, Intel Xeon).", "r²SCAN+rVV10 single point of a slab in our DFT code, 3 runs (96 to 208 atoms): 120 to 634 s each on 16 vCPUs (Intel Xeon)."]}